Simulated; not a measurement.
{"formula": "BaPd8P2", "space_group": "C2/m", "property": "Bader charges", "method": {"name": "r²SCAN, with Bader's analysis of the density", "program": "our DFT code", "known_error": "In our tests on over 100 crystals, our DFT code's and VASP's mean charges of an element differed by 0.01 e in the median, and by about 0.3 e at most, in perchlorates, where our DFT code's match a calculation with all the electrons."}, "notes": ["Sites are numbered by element in the order of the structure's list, and are given only where an element's atoms differ by 0.05 e or more.", "A Bader charge is not an oxidation state: in a salt it's usually smaller, and in an alloy it also counts how the atoms share the space.", "Our own script averages the atoms' charges, and gives any maximum of the density on a bond between two like atoms of a non-metal or metalloid to those atoms.", "Electrons between the atoms, as in an electride, count as an atom's unless the density has a maximum there."], "values": {"mean_charges_e": {"Ba": 1.29, "Pd": -0.15, "P": -0.03}, "charges_of_unlike_sites_e": {"Pd1": -0.1, "Pd2": -0.16, "Pd3": -0.2, "Pd4": -0.15}, "mean_basin_volumes_Å3": {"Ba": 22.7, "Pd": 16.7, "P": 13.7}}, "structure": {"cell": {"a": 11.935, "b": 4.074, "c": 9.631, "beta": 128.22}, "sites": [["Ba", "2a", 0, 0, 0], ["Pd", "4i", 0.032, 0, 0.3818], ["Pd", "4i", 0.2475, 0, 0.9022], ["Pd", "4i", 0.3243, 0, 0.6466], ["Pd", "4i", 0.3382, 0, 0.3615], ["P", "4i", 0.4284, 0, 0.2135]], "relaxed_in": "r²SCAN", "starting_structure": "a guess, made by putting other elements into another crystal's structure, and relaxing or resizing it with learned potentials"}, "ground_state": {"method": "r²SCAN", "program": "our DFT code", "energy_above_hull_meV_per_atom": 0, "magnetic_order": "none"}, "run_times": {"this_property": ["Our DFT code, r²SCAN single point with Bader charges (11 atoms, 480 k-points): 19 s on 16 vCPUs (AMD EPYC)."]}}